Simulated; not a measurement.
{"reaction": "Sb(N(CH3)2)3 + H → Sb(CH3NCH2)(N(CH3)2)2 + H2", "what": "Abstraction in the gas: H takes H from C.", "about": "One reaction of two uncharged molecules in the gas. The first is a precursor for atomic layer or chemical vapour deposition, a fragment of one or the product of its earlier exchanges, and the other a co-reactant, etchant, by-product or radical that it may meet. Such reactions run where doses overlap, and are only analogues of those on a surface. The reaction was listed by rule, so the same pair may react faster in another way, and its molecules may never have been made. Each is taken as a monomer, though some, such as BH3 and many of Al's, dimerise. Formulas show which atoms are joined, and no multiple bonds.", "method": {"program": "PySCF 2.15.1, in Gaussian basis sets with density fitting. Elements beyond Kr have scalar-relativistic core potentials, and lighter ones no relativity.", "search": "The learned potential OrbMol-v2 searched each molecule's shapes, conformers and spins. It sought the path from random guesses with the bonds half made, and by drawing the free molecules together, and followed each saddle down on both sides. Isomers of one complex are taken to interconvert freely.", "structures": "The lowest few forms of each molecule and the lowest path's saddles were relaxed in ωB97X-D3(BJ), in def2-TZVP with def2-SVP on C and H. So were that path's intermediates, and the reactants' complex and the deepest one where the potential binds them by over 34 kJ/mol, in one whole spin. That functional also gave the harmonic vibrations (by finite differences), the dipoles, the Mayer bond orders and the Hirshfeld charges, whose free atoms are spherical, spin-restricted Hartree–Fock ones.", "energies": "Single points on those structures in def2-TZVPD, with no counterpoise correction. ωB97M-V is the main method, and each molecule has the spin that is lowest in it. Open shells are unrestricted, and so is a singlet saddle, pair's complex or molecule with a partly filled d shell, where ωB97X-D3(BJ) finds that lower. Those states were tested for stability only in that functional, from which the others start. The d⁰ molecules of Cr, Ru and Os were tested too, unless a doubt says otherwise, but are taken as open shells only where all four functionals prefer that by 8 kJ/mol or more, since exact exchange favours it. Other singlet molecules are restricted and untested. r²SCAN has no exact exchange, and usually puts barriers too low. Spin–orbit coupling is left out, but for the levels of free O, OH and halogen atoms, which are from separate first-order PBE0 runs in our DFT code.", "thermal_terms": "Ideal gases at 1 bar, of rigid rotors with unscaled harmonic vibrations, each in one conformer. The entropy of modes under about 100 cm⁻¹ is damped by Grimme's formula. All the methods share these terms.", "rates": "Transition-state theory from the free reactants over each saddle, with Eckart's tunnelling. That is in series with their meeting, as hard spheres 5 Å across, and with the products' parting, by detailed balance with such a meeting (or for a single product, with its falling apart at kT/h). They're forward rates, in the limit of high pressure, with any complex in a steady state. An error of 10 kJ/mol changes one eightfold at 300 °C. The shared entropies' error can be tenfold too, and isn't in the spread."}, "known_errors": ["Against measurements on small molecules, ωB97M-V missed three of our five marks. Its reaction enthalpies are off by 7 kJ/mol on average (8%) in 27 cases with no transition metal, which passed, and by 20 (24%) in 14 with one, which missed. Its 16 rates of abstraction are off threefold on average, which passed. Its 12 other rates are off twentyfold, and their changes between like cases by 106%, which missed. The worst are its only two of transition metals: Ti(NMe2)4 with NH3 is ten million times too slow, for no known reason, and Fe(CO)4 with H2, which changes spin, 20,000 times too fast. Its 20 activation energies are off by 7 kJ/mol (42%), which missed. In that order CCSD(T), which lacks that Ti case, is off by 6%, 16%, elevenfold, eightfold and 21%. Four more cases have no calculated rate. Nearly all the rates are of silanes and germanes, and none is of Mo, W, Ru, Rh or Ir, nor of an exchange between centres, a silylation, an addition to an oxo or a transfer of O.", "In 47 random cases with a rate, most of them small, a separate search from other random starts gave one over ten times higher in 1 (2%), by 300,000 times, and over ten times lower in 2.", "DFT refines only the potential's lowest saddle for a stage, unless that fails. "], "molecules": {"Sb(N(CH3)2)3": {"spin": "singlet", "reacting_bonds": ["C–H 1.11 Å, order 0.95"], "charges_e": ["Sb +0.45", "C -0.08"], "dipole_D": 0.31, "symmetry_number": 1}, "H": {"spin": "doublet", "dipole_D": 0.0, "symmetry_number": 1}, "Sb(CH3NCH2)(N(CH3)2)2": {"spin": "doublet", "charges_e": ["Sb +0.47"], "dipole_D": 1.38, "symmetry_number": 1}, "H2": {"spin": "singlet", "reacting_bonds": ["H–H 0.76 Å, order 1.00"], "dipole_D": 0.0, "symmetry_number": 2}}, "reaction_enthalpy_at_298_K_kJ_mol": {"ωB97M-V": -56.6, "PW6B95-D3(BJ)": -62.4, "PBE0-D3(BJ)": -52.9, "r²SCAN-D4": -70.3, "range": "17.4 kJ/mol, 29% of their mean size", "signs": "agree"}, "of_which_zero_point_kJ_mol": -10.3, "reaction_entropy_at_298_K_J_mol_K": 30.9, "ωB97M-V_reaction_free_energy_at_1_bar_kJ_mol": {"100 °C": -68.2, "200 °C": -71.6, "300 °C": -75.2, "400 °C": -78.9}, "paths": [{"whole_spin": "doublet", "tries": 224, "path": "The lowest found. A lower one may exist.", "stages": [{"saddle_between": "the reactants' complex and the products' complex, by descents on the potential, whose saddle is like this one", "imaginary_mode_cm-1": "1052i", "enthalpy_over_the_free_reactants_at_298_K_kJ_mol": {"ωB97M-V": 8.6, "PW6B95-D3(BJ)": -2.5, "PBE0-D3(BJ)": -5.8, "r²SCAN-D4": -23.1, "range": "31.7 kJ/mol, 317% of their mean size", "signs": "differ"}, "of_which_zero_point_kJ_mol": -5.9, "entropy_at_298_K_J_mol_K": -89.7, "parting": ["C–H 1.26 Å, order 0.62"], "forming": ["H–H 1.08 Å, order 0.34"], "charge_on_the_first_reactants_atoms_e": 0.07, "spin_on_them": 0.49, "structure_Å": "Sb 0.00 0.00 0.00; C 0.28 -3.03 0.23; H 1.35 -3.32 0.16; H -0.13 -2.96 -0.79; H -0.25 -3.84 0.75; N 0.10 -1.77 0.93; C 0.57 -1.79 2.30; H 0.42 -0.81 2.78; H 1.65 -2.05 2.38; H 0.01 -2.54 2.90; C 1.73 -1.11 -2.26; H 0.80 -1.65 -2.46; H 2.47 -1.83 -1.86; H 2.13 -0.73 -3.22; N 1.49 -0.01 -1.35; C 2.66 0.78 -1.05; H 3.48 0.18 -0.60; H 3.07 1.25 -1.97; H 2.42 1.59 -0.35; C -1.55 0.14 -2.53; H -2.00 -0.45 -3.35; H -2.22 1.00 -2.32; H -0.58 0.53 -2.89; N -1.34 -0.71 -1.37; C -2.54 -1.21 -0.83; H -2.38 -1.91 0.01; H -3.22 -0.28 -0.32; H -3.21 -1.64 -1.59; H -3.65 0.61 0.11"}], "lowest_complexes_found": [{"what": "the reactants' complex", "enthalpy_over_the_free_reactants_at_298_K_kJ_mol": {"ωB97M-V": -36.9, "PW6B95-D3(BJ)": -44.8, "PBE0-D3(BJ)": -45.7, "r²SCAN-D4": -59.4, "range": "22.5 kJ/mol, 48% of their mean size", "signs": "agree"}, "entropy_at_298_K_J_mol_K": -95.0, "parting": ["C–H 1.10 Å, order 0.95"], "forming": ["H–H 2.19 Å, order 0.00"], "other_bonds_between_the_two": ["Sb–H 1.81 Å, order 0.76"], "charge_on_the_first_reactants_atoms_e": 0.07, "spin_on_them": 0.77}]}], "rates": {"°C": [100, 200, 300, 400], "log10_rate_constant_cm3_per_molecule_and_s": {"ωB97M-V": [-12.0, -11.7, -11.5, -11.3], "PW6B95-D3(BJ)": [-10.7, -10.7, -10.6, -10.5], "PBE0-D3(BJ)": [-10.3, -10.3, -10.3, -10.3], "r²SCAN-D4": [-8.7, -8.8, -8.9, -9.1], "range": [3.3, 2.9, 2.6, 2.2]}, "ωB97M-V_log10_chance_per_collision": [-3.4, -3.1, -2.9, -2.7], "ωB97M-V_limited_at_300_°C_by": "a saddle", "ωB97M-V_tunnelling_factor_at_the_highest_saddle": [1.9, 1.5, 1.3, 1.2]}, "run_times": ["search over shapes, conformers and spins, with the learned potential OrbMol-v2, 2 runs (27 to 28 atoms): 130 to 161 s each on 16 vCPUs (AMD EPYC).", "ωB97X-D3(BJ) relaxations and vibrations, and single points in four functionals, in PySCF, 2 runs (27 to 28 atoms): 1,837 to 3,752 s each on 16 vCPUs (AMD EPYC).", "ωB97X-D3(BJ) relaxations and vibrations, and single points in four functionals, in PySCF, 2 runs (1 to 2 atoms): 3 to 8 s each on 4 vCPUs (AMD EPYC).", "search over shapes, conformers and spins, with the learned potential OrbMol-v2 (2 atoms): 12 s on 4 vCPUs (Intel Xeon).", "search for a reaction's path, with the learned potential OrbMol-v2, 2 runs (29 atoms): 842 to 1,303 s each on 16 vCPUs (AMD EPYC, Intel Xeon).", "ωB97X-D3(BJ) saddle search and vibrations, and single points in four functionals, in PySCF (29 atoms): 3,589 s on 16 vCPUs (AMD EPYC).", "ωB97X-D3(BJ) relaxation of a complex, its vibrations, and single points in four functionals, in PySCF (29 atoms): 2,889 s on 16 vCPUs (AMD EPYC)."]}